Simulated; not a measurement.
{"material": "Pm-3m ScAl₃(110) on Fd-3m Ca₂Nb₂O₇(110)", "family": "metals on semiconductors and insulators", "design": {"substrate": "Ca2Nb2O7", "film": "ScAl3", "fit": 1}, "method": "One abrupt interface between two stoichiometric slabs in vacuum, at 0 K, with the film strained to the substrate. Indices are on the axes of each space group's standard setting. Each crystal was relaxed beforehand in r²SCAN+rVV10 in VASP. The learned potential PET-MAD ranked its faces and endings, and with D3 chose the arrangement, and but for magnetic metals and some other magnets set the film's thinning and inner displacements and each slab's far face, which DFT holds as they are. r²SCAN+rVV10 in our DFT code (PAW, 480 eV, dipole correction) relaxed up to 6 Å on each side of the interface, and the same atoms of each slab alone, for up to three pairs of endings. The values are those of the pair with the highest work of separation less the cost of its two cuts, which is the potential's less what the bare slabs gain in DFT. Band edges are those of the unstrained bulk crystals in HSE06, plus any spin–orbit shift from r²SCAN in VASP, lined up by the atoms' potentials in each slab's middle, and followed to the interface along any field there.", "check_against_measurements": {"summary": "The barriers were compared with published measurements on 249 pairs, whatever face was measured and with a pair's two barriers related by its measured gap, and were 0.45 eV off for electrons and 0.53 for holes (root mean square), with the largest misses on wide gaps. Their differences between two substrates under one metal beat predicting none, though for electrons only narrowly without the gaps of over 5 eV, but those between two metals on one substrate didn't: they were 0.44 eV off against 0.38, though 70% of those measured at 0.2 eV or more had the right sign. The works were compared with those of 62 pairs, mostly from liquid drops on ceramics or glass and then raised by 28% (the median by which the solid metals' calculated surface energies exceed their liquids' measured surface tensions), and were 0.76 J/m² too high on average, most of all on nitrides, SiC and diamond, and their differences were worse than predicting none (1.04 against 0.54 J/m²). The dipole is unchecked. Where two metals' barriers were calculated to differ by 0.65 eV or more, the measured difference was typically a third of that, so a ranking of metals is the calculation's, and may not hold in real contacts. The 25 electron barriers that were calculated at 0.6 eV or less, with 1.5 eV or more for holes, were 0.5 eV too low on average. About a fifth of the library was added after this comparison: most of its magnets, ordered alloys and semimetals, every crystal of over 24 atoms, and those with Pr, Nd or a noble gas. Eleven electron barriers with those metals, seven of them Cr's, were then 0.77 eV off, or 0.43 without Cr on BN, which was 2.2 eV too low. Three more were stopped unfinished.", "properties": {"electron barrier": {"bar": "missed, with an error in a change of substrate of 0.63 eV, against a bar of 0.40 and 1.31 for predicting no change", "least_change_taken_as_resolved": "0.65 eV"}, "hole barrier": {"bar": "missed, with an error in a change of substrate of 0.80 eV, against a bar of 0.40 and 1.71 for predicting no change", "least_change_taken_as_resolved": "0.8 eV"}}, "failed": {"a barrier's change between two metals on one substrate": "an error of 0.44 eV, against a bar of 0.40 and 0.38 for predicting no change", "work of separation": "an error in a change of 1.04 J/m², against a bar of 0.45 and 0.54 for predicting no change"}}, "known_limit": "Against measurements of liquid metals on crystals with a gap, this method's works of separation did worse than predicting no change. They are those of ideal, clean faces, and can be many times the measured ones, above all on diamond, SiC and nitrides. Our DFT code often warns that a k-mesh, which is shifted off Γ, lacks the crystal's symmetry. For 107 bulk crystals with that warning, the HSE06 gaps were within 0.1 eV of VASP's. Its effect on the slabs is untested.", "warnings": ["Nothing tests how far the two crystals would react in time, or whether this interface could be grown. Other faces, endings or oxygen contents can give very different values."], "caution": "Some of these results are doubtful; see the notes after them.", "substrate": {"formula": "Ca2Nb2O7", "space_group": "Fd-3m", "lattice_lengths_A": [10.415, 10.415, 10.415], "face": "(110)", "cells_in_the_ending": 1, "outer_planes_before_relaxing": "O₂, CaNb at 0.4 Å, O₂ at 0.8 Å, Ca₂Nb₂O₆ at 2.3 Å (the cut goes through a plane of O₄, and leaves it partly filled, with O₂)", "on_the_relaxed_bare_face": "each element's outermost atom lies at a depth of 0.0 Å for O, 0.5 Å for Nb and 0.5 Å for Ca", "hse06_gap_eV": 2.93, "r2scan_rvv10_gap_without_spin_orbit_coupling_eV": 2.0, "spin_orbit_coupling_included": true, "bare_ionisation_energy_eV": 6.07, "bare_electron_affinity_eV": 3.14}, "film": {"formula": "ScAl3", "space_group": "Pm-3m", "lattice_lengths_A": [4.079, 4.079, 4.079], "face": "(110)", "cells_in_the_ending": 1, "outer_planes_before_relaxing": "ScAl, Al₂ at 1.4 Å, ScAl at 2.9 Å", "on_the_relaxed_bare_face": "each element's outermost atom lies at a depth of 0.0 Å for Al and 0.0 Å for Sc", "note": "The lattice lengths are the unstrained crystal's, and the bare levels the strained film's.", "bare_work_function_eV": 3.72}, "fit": "3 cells of ScAl₃(110) on 1 of Ca₂Nb₂O₇(110), with [1-11] along [1-10], in 76.7 Å² and 158 atoms; the film is strained by +4.2% and +4.2% in the plane and −1.6% along its normal", "values": {"electron_barrier_eV": 0.42, "hole_barrier_eV": 2.51, "work_of_separation_J_per_m2": 1.62, "shortest_distance_across_A": 1.75, "interface_dipole_eV": 0.17}, "standard_errors": {}, "definitions": {"electron_barrier_eV": "The substrate's conduction edge less the Fermi level.", "hole_barrier_eV": "The Fermi level less the substrate's valence edge.", "work_of_separation_J_per_m2": "The energy to part the interface into two relaxed slabs, with the film still strained.", "shortest_distance_across_A": "The shortest distance between an atom of the substrate and one of the film.", "interface_dipole_eV": "How far joining raises the film's levels against the substrate's, from where a common vacuum level puts them."}, "search": ["the learned potential PET-MAD, with D3's dispersion, relaxed 32 placings of 2 pairs of endings, and has a work of separation of 1.73 J/m² for this one", "Ca₂Nb₂O₇ ends, before relaxing and in one cell of its face, in O₂, CaNb at 0.4 Å, O₂ at 0.8 Å, Ca₂Nb₂O₆ at 2.3 Å (the cut goes through a plane of O₄, and leaves it partly filled, with O₂)", "ScAl₃ ends, before relaxing and in one cell of its face, in ScAl, Al₂ at 1.4 Å, ScAl at 2.9 Å"], "other_endings": ["in the same DFT with ScAl₃ ending in Al₂, ScAl at 1.4 Å, Al₂ at 2.9 Å, which ranks 0.83 J/m² behind: electron barrier 0.34 eV, hole barrier 2.58 eV, dipole +0.62 eV and work of separation 0.79 J/m², with a bare work function of 4.10 eV for ScAl₃ and Al–O nearest across (its joined cell's furthest atom, of Al, moved 1.65 Å; less sure, for a rearranged joined cell)"], "bonding": "shortest distance across 1.75 Å (Al–O, the film's atom first); contacts within 1.17 times their covalent radii and 0.7 Å of both atoms' shortest: Al–O 3.9 per nm² at 1.75–1.89 Å, Sc–O 6.5 per nm² at 1.90–2.52 Å, Al–Nb 2.6 per nm² at 2.76–2.82 Å", "structure": {"cell_A": [[7.365, 0.0, 0.0], [0.0, 10.415, 0.0], [0.0, 0.0, 43.2]], "symbols": "O O Ca Nb O O Ca Ca Nb Nb O O O O O O O O O O Ca Ca Nb Nb O O O O Ca Ca Nb Nb O O O O O O O O O O Ca Ca Nb Nb O O O O Ca Ca Nb Nb O O O O O O O O O O Ca Ca Nb Nb O O O O Ca Ca Nb Nb O O O O O O O O O O Ca Ca Nb Nb O O O O Ca Ca Nb Nb O O O O O O O O Ca Nb O O Al Al Sc Al Al Al Sc Al Al Al Sc Al Al Al Sc Al Al Al Sc Al Al Al Sc Al Al Al Sc Al Al Al Sc Al Al Al Sc Al Al Al Sc Al Al Al Sc Al Al Al Sc Al", "substrate_atoms": 110, "positions_from_the_learned_potential_A": [[5.86, 2.87, 6.65], [1.49, 2.87, 6.64], [3.67, 4.01, 7.2], [7.36, 3.79, 7.14], [1.39, 5.42, 7.41], [5.99, 5.42, 7.41], [1.87, 1.32, 8.85], [5.48, 1.32, 8.85], [1.74, 6.42, 8.97], [5.61, 6.42, 8.97], [3.68, 2.78, 8.92], [7.36, 0.31, 9.12], [0.0, 7.29, 8.87], [3.68, 6.15, 8.6], [0.0, 3.28, 8.95], [3.68, 10.12, 8.91], [1.47, 5.23, 10.36], [2.25, 7.93, 10.12], [5.12, 7.93, 10.13], [5.89, 5.23, 10.36], [0.0, 9.17, 10.66], [3.68, 3.81, 10.88], [7.36, 3.81, 10.84], [3.68, 9.24, 10.5], [5.9, 2.68, 11.15], [5.1, 0.07, 11.18], [2.26, 0.07, 11.18], [1.46, 2.67, 11.15], [5.52, 6.51, 12.59], [1.84, 6.51, 12.59], [5.52, 1.3, 12.59], [1.84, 1.3, 12.59], [0.0, 7.81, 12.59], [3.68, 5.21, 12.59], [3.68, 2.01, 12.59], [0.0, 0.6, 12.59], [3.68, 8.41, 12.59], [0.0, 4.61, 12.59], [5.1, 0.0, 14.01], [5.94, 2.6, 14.01], [1.42, 2.6, 14.01], [2.26, 0.0, 14.01], [3.68, 3.91, 14.43], [0.0, 9.11, 14.43], [3.68, 9.11, 14.43], [0.0, 3.91, 14.43], [2.26, 7.81, 14.85], [1.42, 5.21, 14.85], [5.94, 5.21, 14.85], [5.1, 7.81, 14.85], [1.84, 1.3, 16.27], [5.52, 1.3, 16.27], [1.84, 6.51, 16.27], [5.52, 6.51, 16.27], [3.68, 2.6, 16.27], [0.0, 0.0, 16.27], [0.0, 7.22, 16.27], [3.68, 5.8, 16.27], [0.0, 3.2, 16.27], [3.68, 9.82, 16.27], [1.42, 5.21, 17.69], [2.26, 7.81, 17.69], [5.1, 7.81, 17.69], [5.94, 5.21, 17.69], [0.0, 9.11, 18.11], [3.68, 3.91, 18.11], [0.0, 3.91, 18.11], [3.68, 9.11, 18.11], [5.94, 2.6, 18.53], [5.1, 0.0, 18.53], [2.26, 0.0, 18.53], [1.42, 2.6, 18.53], [5.57, 6.54, 19.8], [1.83, 6.55, 19.8], [5.58, 1.26, 19.88], [1.92, 1.29, 19.9], [0.01, 7.89, 20.04], [3.7, 5.33, 19.84], [3.68, 2.05, 19.92], [7.36, 0.62, 19.99], [3.73, 8.58, 20.09], [7.34, 4.75, 19.91], [5.08, 0.16, 21.48], [5.86, 2.72, 21.31], [1.38, 2.67, 21.25], [2.21, 0.09, 21.48], [3.67, 3.9, 21.51], [0.03, 9.11, 21.9], [3.71, 9.27, 21.97], [7.32, 3.87, 21.67], [2.35, 7.93, 22.39], [1.58, 5.24, 22.0], [5.95, 5.38, 22.18], [5.16, 8.11, 22.63], [1.79, 1.48, 23.4], [5.36, 1.54, 23.42], [1.85, 6.37, 23.4], [5.67, 6.52, 23.64], [3.54, 2.8, 23.36], [7.17, 0.03, 23.86], [0.17, 7.3, 23.65], [3.76, 6.04, 23.83], [0.06, 3.33, 23.47], [3.52, 10.1, 23.95], [1.51, 5.34, 25.05], [6.26, 5.5, 25.15], [3.48, 4.01, 25.2], [0.0, 3.75, 25.45], [5.55, 2.92, 25.27], [1.62, 2.55, 25.45], [0.6, 3.47, 36.56], [3.2, 1.63, 36.55], [0.66, 0.82, 35.24], [5.57, 2.55, 35.48], [3.11, 1.69, 33.81], [0.67, 3.42, 33.82], [5.57, 2.55, 32.42], [0.66, 0.81, 32.4], [0.68, 3.46, 30.97], [3.09, 1.68, 30.99], [0.61, 0.87, 29.58], [5.56, 2.58, 29.71], [3.22, 1.44, 28.25], [0.48, 3.63, 28.19], [5.63, 2.18, 27.03], [6.99, 9.86, 25.51], [3.05, 6.94, 36.56], [5.65, 5.1, 36.55], [3.12, 4.29, 35.24], [0.66, 6.02, 35.48], [5.56, 5.16, 33.81], [3.12, 6.89, 33.82], [0.66, 6.02, 32.42], [3.12, 4.29, 32.4], [3.13, 6.89, 30.91], [5.58, 5.14, 30.95], [3.15, 4.27, 29.45], [0.76, 6.09, 29.51], [5.55, 5.14, 28.09], [3.11, 7.06, 27.97], [0.48, 6.32, 26.58], [1.07, 1.39, 26.73], [5.5, 0.0, 36.56], [0.74, 8.57, 36.55], [5.57, 7.76, 35.24], [3.12, 9.5, 35.48], [0.65, 8.63, 33.81], [5.58, 10.36, 33.82], [3.12, 9.49, 32.42], [5.57, 7.76, 32.4], [5.54, 10.33, 30.98], [0.7, 8.64, 30.94], [5.65, 7.69, 29.57], [3.09, 9.43, 29.5], [0.78, 8.79, 27.96], [5.49, 10.14, 28.21], [3.38, 9.74, 25.91], [5.45, 7.94, 26.71]], "relaxed_positions_A": [[5.86, 2.87, 6.65], [1.49, 2.87, 6.64], [3.67, 4.01, 7.2], [7.36, 3.79, 7.14], [1.39, 5.42, 7.41], [5.99, 5.42, 7.41], [1.87, 1.32, 8.85], [5.48, 1.32, 8.85], [1.74, 6.42, 8.97], [5.61, 6.42, 8.97], [3.68, 2.78, 8.92], [7.36, 0.31, 9.12], [0.0, 7.29, 8.87], [3.68, 6.15, 8.6], [0.0, 3.28, 8.95], [3.68, 10.12, 8.91], [1.47, 5.23, 10.36], [2.25, 7.93, 10.12], [5.12, 7.93, 10.13], [5.89, 5.23, 10.36], [0.0, 9.17, 10.66], [3.68, 3.81, 10.88], [7.36, 3.81, 10.84], [3.68, 9.24, 10.5], [5.9, 2.68, 11.15], [5.1, 0.07, 11.18], [2.26, 0.07, 11.18], [1.46, 2.67, 11.15], [5.52, 6.51, 12.59], [1.84, 6.51, 12.59], [5.52, 1.3, 12.59], [1.84, 1.3, 12.59], [0.0, 7.81, 12.59], [3.68, 5.21, 12.59], [3.68, 2.01, 12.59], [0.0, 0.6, 12.59], [3.68, 8.41, 12.59], [0.0, 4.61, 12.59], [5.1, 0.0, 14.01], [5.94, 2.6, 14.01], [1.42, 2.6, 14.01], [2.26, 0.0, 14.01], [3.68, 3.91, 14.43], [0.0, 9.11, 14.43], [3.68, 9.11, 14.43], [0.0, 3.91, 14.43], [2.26, 7.81, 14.85], [1.42, 5.21, 14.85], [5.94, 5.21, 14.85], [5.1, 7.81, 14.85], [1.84, 1.3, 16.27], [5.52, 1.3, 16.27], [1.84, 6.51, 16.27], [5.52, 6.51, 16.27], [3.68, 2.6, 16.27], [0.0, 0.0, 16.27], [0.0, 7.22, 16.27], [3.68, 5.8, 16.27], [0.0, 3.2, 16.27], [3.68, 9.82, 16.27], [1.42, 5.21, 17.69], [2.26, 7.81, 17.69], [5.1, 7.81, 17.69], [5.94, 5.21, 17.69], [0.0, 9.11, 18.11], [3.68, 3.91, 18.11], [0.0, 3.91, 18.11], [3.68, 9.11, 18.11], [5.94, 2.6, 18.53], [5.1, 0.0, 18.53], [2.26, 0.0, 18.53], [1.42, 2.6, 18.53], [5.54, 6.55, 19.91], [1.89, 6.58, 19.91], [5.47, 1.31, 19.92], [1.79, 1.3, 19.98], [0.02, 7.83, 19.96], [3.71, 5.27, 19.88], [3.66, 2.01, 19.89], [7.33, 0.56, 19.99], [3.76, 8.48, 20.04], [7.35, 4.67, 19.92], [5.07, 0.09, 21.44], [5.84, 2.74, 21.27], [1.41, 2.65, 21.25], [2.26, 0.01, 21.41], [3.57, 3.83, 21.54], [0.01, 9.17, 21.67], [3.73, 9.13, 22.0], [7.21, 4.04, 21.79], [2.3, 7.8, 22.25], [1.56, 5.2, 22.13], [6.14, 5.45, 22.35], [5.26, 8.06, 22.54], [1.79, 1.34, 23.33], [5.47, 1.42, 23.38], [1.99, 6.34, 23.54], [5.68, 6.77, 24.05], [3.6, 2.63, 23.37], [7.28, -0.15, 23.73], [0.5, 7.48, 24.26], [3.81, 5.96, 23.84], [0.03, 3.01, 23.39], [3.5, 9.87, 23.87], [1.53, 5.03, 24.93], [6.4, 5.27, 25.0], [3.5, 3.79, 25.17], [0.02, 3.55, 25.37], [5.61, 2.67, 25.28], [1.5, 2.24, 25.42], [0.59, 3.33, 36.55], [3.2, 1.49, 36.54], [0.66, 0.67, 35.23], [5.57, 2.41, 35.47], [3.11, 1.55, 33.81], [0.67, 3.27, 33.81], [5.57, 2.41, 32.41], [0.66, 0.67, 32.39], [0.68, 3.31, 30.96], [3.1, 1.52, 30.96], [0.6, 0.72, 29.53], [5.59, 2.49, 29.73], [3.15, 1.35, 28.19], [0.53, 3.44, 28.14], [5.56, 2.14, 27.1], [7.36, 9.13, 25.05], [3.05, 6.8, 36.55], [5.65, 4.96, 36.54], [3.12, 4.15, 35.23], [0.66, 5.88, 35.47], [5.56, 5.02, 33.81], [3.12, 6.75, 33.81], [0.66, 5.88, 32.41], [3.12, 4.14, 32.39], [3.09, 6.76, 30.87], [5.57, 5.02, 30.94], [3.13, 4.14, 29.45], [0.73, 5.97, 29.44], [5.58, 5.0, 28.1], [3.05, 6.88, 27.92], [0.47, 6.18, 26.42], [1.02, 0.99, 26.66], [5.5, -0.14, 36.55], [0.74, 8.43, 36.54], [5.57, 7.62, 35.23], [3.12, 9.35, 35.47], [0.65, 8.49, 33.81], [5.58, 10.22, 33.81], [3.12, 9.35, 32.41], [5.57, 7.62, 32.39], [5.53, 10.21, 30.91], [0.7, 8.48, 30.9], [5.62, 7.56, 29.5], [3.07, 9.28, 29.45], [0.74, 8.63, 27.93], [5.53, 10.01, 28.07], [3.31, 9.53, 25.89], [5.42, 7.76, 26.62]], "largest_force_eV_per_A": 0.048}, "notes_on_the_results": {"warnings": ["Ca₂Nb₂O₇'s bare levels, and so the dipole, are those of its partly filled plane, and may be far from a real surface's. So may the line-up, where the crystals hardly bond.", "The joined cell has rearranged, moving an atom of Al in ScAl₃ by 3.8 Å, and another search could end elsewhere."]}, "run_times": ["structure search with the learned potential PET-MAD and D3 (158 atoms): 507 s on 16 vCPUs (AMD EPYC).", "r²SCAN+rVV10 potentials and edges of a bulk crystal in our DFT code (22 atoms): 12 s on 16 vCPUs (AMD EPYC).", "HSE06 band edges of a bulk crystal in our DFT code (22 atoms): 11 s on 60 vCPUs (AMD EPYC).", "r²SCAN+rVV10 relaxation of a slab in our DFT code, 6 runs (48 to 158 atoms): 19 to 883 s each on 16 vCPUs (AMD EPYC, Intel Xeon).", "r²SCAN+rVV10 single point of a slab in our DFT code, 5 runs (48 to 158 atoms): 14 to 285 s each on 16 vCPUs (AMD EPYC, Intel Xeon)."]}